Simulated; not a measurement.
{"series": "Thermal ALD from Ir(CH2CHCHCH2)Cp and CH3OH", "what_changes": "the film or its face", "about": "These values are gathered from the members' own records, and the series may have further members that aren't given here. A pair of members is compared in the methods that have both. The methods disagree on it if two put it in opposite orders, each by more than any stated margin, and it's otherwise too close to tell if one is within that margin. Signs are counted likewise. A percentage is null where the mean size is within the margin. Agreement between methods doesn't show that they're right.", "quantities": [{"quantity": "the lowest temperature at which the precursor by itself goes on depositing its metal, or a carbide, nitride, oxide or phosphide of it, in K", "methods_and_checks": ["Our own mean-field simulations of thermal ALD on one face of the film, every 25 °C from 50 to 650 °C, with rate constants from plane-wave DFT: rev-vdW-DF2's structures and vibrations, and each functional's single points. Doses are 10 Pa of the precursor for 2 s and 100 Pa of each co-reactant for 10 s. optB88-vdW is close kin to rev-vdW-DF2, and RPBE has no dispersion, which can give a molecule a false barrier to landing. The model has only the film's own surface and buries free carbon only where a quantity says so, so it can miss the decomposition that ends a real window. It assumes that by-products never return, so that an uphill cycle can run, that a dose of Si or B limits itself, and that just one layer of a compound film can react in a cycle, and mixes freely. It also assumes that H and a co-reactant's own species don't crowd the precursor's, though in DFT's layers they do. Many windows rest on that, so a note gives rev-vdW-DF2's value with shared crowding where it differs. Each cycle has its own list of steps, whose choice can change a carbon-bearing precursor's growth hundreds of times, and decide whether there is any. A full layer can jam, since a step's products need their whole size in it, which can give a false lack of growth. Growth can be very sensitive to those sizes: making one residue 7% smaller cut one cycle's a hundredfold, and giving fragments that differ only in H their own sizes, in place of one, moved some onsets by over 200 K, in several functionals alike. Growth counts as the film's where it's near its composition, the precursor doesn't go on depositing with its residues, and no one foreign solid stays favoured, with over one atom a nm² of its foreign elements on the face, through all the doses (in unlimited growth, the precursor's) of the last cycle, or of most of the last ones where they swing. One usually is after some dose, so a real film may be impure. Growth doesn't count as self-limited where a longer dose of the precursor, or of a co-reactant with Al or Zn, was found to raise the deposit steeply, to several layers. All four functionals put every checked deposition from a halide, a carbonyl or RuO4 too far uphill, by about half of its enthalpy's mean size, so a lack of growth, or etching, may be false even where they agree. This model missed our pass mark against published processes (70% of each outcome right, and temperatures within 50 K, better than guessing their median and 75% in order). So did an earlier version, whose cases guided its changes. It ran at its own doses, on flat faces, and is fitted to no case, but wasn't built blind to any. Growth counted, self-limited or not, at any temperature that the paper tried, unless one foreign solid stayed favoured. The figures are rev-vdW-DF2's. Its new cases are too few for a pass. Of 6 processes that grew the metal, it grew it in 3, but all of those are just old cases with one more dose. In 6 that grew an oxide or a nitride, it grew no metal, but nothing else either. For 7 precursors, its temperatures of decomposition were a mean 219 K from the published ones (42% of the absolute temperature; +162 K with its sign), or 120 K (23%; +40 K) if their carbon can become graphite, against 85 K for guessing their median. Many of the published ones are only upper bounds, and one is disputed. On the old cases, which are no test of the changes, it grew the metal in 19 of the 24 that did (RPBE in 4, and rev-vdW-DF2 in 2 if every adsorbate crowds every other), and wrongly in 3 of the 11 that didn't. It was off by 78 K (16%; +58 K) in 18 lowest reported temperatures of growth, against 47 K for guessing, and by 267 K (50%; +255 K) in 8 of decomposition, or 126 K (24%; +37 K) with graphite, against 86 K. Temperatures outside 50 to 650 °C count as those ends, and without graphite 9 of the 15 precursors didn't decompose below 650 °C. Most of the processes that grew the metal burn the ligands of Ru, Rh or Ir, and none confirms the model's growth from a chloride, or of a silicide or an aluminide. The model also missed our pass mark on published processes for Co, Cu, Ni, Pt, W and four nitrides, with no silicide or aluminide among them. They were listed beforehand, but the model was then changed after runs on closely related cycles, and a few weren't calculated. In rev-vdW-DF2 it grew the metal in 13 of 15 that did (7 if every adsorbate crowds every other, and 4 in RPBE), though two of those were only a Cu precursor's own decomposition. The count stayed at 13 until more of nitrogen's steps were added, which made it 14, but that came after these results had been seen, so the gain is no test. It grew the metal in just 2 of 12 more that had been set aside as poorer tests. It grew a conducting nitride in 2 of 10 that did, and only from 450 °C. Of 28 that gave an oxide, another nitride or nothing, it wrongly grew the conductor in 11 (4 with that crowding), and nothing in 14. With O₂ or O₃ as the only co-reactant, all 12 processes of Co, Cu, Ni and W really gave oxides, but it gave the metal in 7. It was off by a mean 122 K (23% of the absolute temperature; +89 K with its sign) in 11 lowest reported temperatures of growth, most of all on the nitrides, against 79 K for guessing their median. In 11 temperatures of decomposition, many only bounds and none on Cu or Ni, it was off by 264 K (51%; +264 K), or 135 K (26%; +84 K) with graphite, against 66 K. Those figures count as 650 °C the 2 that didn't grow below that, and the 7 that didn't decompose (1 with graphite)."], "members": [{"member": "Ir(100)", "note": "No temperature can be given in rev-vdW-DF2, r²SCAN+rVV10 and RPBE. The precursor's carbon has no sink in the model's main runs, so any that stays shuts the face, and limits the growth by assumption. A lack of deposition by the precursor alone, or a window's upper end, is therefore no sign that it's stable. In the other limit, if its carbon can also become graphite with no barrier, which may be too easy, the precursor alone first goes on depositing at 225 °C in rev-vdW-DF2. Only bare C atoms and chains become graphite, so any other fragments can jam the face, and delay that by over 100 K.", "optB88-vdW": 698.0}, {"member": "Ir(111)", "note": "No temperature can be given in RPBE. With shared crowding, 773 K. The precursor's carbon has no sink in the model's main runs, so any that stays shuts the face, and limits the growth by assumption. A lack of deposition by the precursor alone, or a window's upper end, is therefore no sign that it's stable. In the other limit, if its carbon can also become graphite with no barrier, which may be too easy, the precursor alone first goes on depositing at 475 °C in rev-vdW-DF2. Only bare C atoms and chains become graphite, so any other fragments can jam the face, and delay that by over 100 K.", "rev-vdW-DF2": 848.0, "r²SCAN+rVV10": 873.0, "optB88-vdW": 848.0}, {"member": "Ir(211)", "note": "No temperature can be given in r²SCAN+rVV10 and RPBE. With shared crowding, none. In the model all sites are alike, and each fragment and top has the best place that was found, so on this face every site can act as the step's edge, and the terraces have no paths of their own. As the precursor lands, a ligand already lets go of much of its hold on the metal, so its binding includes that, and its first barriers aren't those of the whole molecule. Whether a search finds such a form is partly chance, and can make similar precursors' binding differ by over 2 eV. The precursor's carbon has no sink in the model's main runs, so any that stays shuts the face, and limits the growth by assumption. A lack of deposition by the precursor alone, or a window's upper end, is therefore no sign that it's stable. In the other limit, if its carbon can also become graphite with no barrier, which may be too easy, the precursor alone first goes on depositing at 375 °C in rev-vdW-DF2. Only bare C atoms and chains become graphite, so any other fragments can jam the face, and delay that by over 100 K.", "rev-vdW-DF2": 898.0, "optB88-vdW": 848.0}], "agreement": {"margin": 25.0, "all methods": {"on_each_member's_sign": {"agree": 2, "disagree": 0}, "on_each_pair's_order": {"agree": 0, "disagree": 0, "too_close_to_tell": 1}}, "rev-vdW-DF2 against optB88-vdW": {"on_each_member's_sign": {"agree": 2, "disagree": 0}, "on_each_pair's_order": {"agree": 0, "disagree": 0, "too_close_to_tell": 1}, "mean_difference": 25.0, "mean_absolute_difference_as_percent_of_the_mean_size": 2.9, "mean_absolute_difference_in_changes_between_members_as_percent_of_their_mean_size": null}}}, {"quantity": "the lowest temperature at which one dose of the precursor by itself leaves a C atom a nm² in broken ligands, in K", "methods_and_checks": ["Our own mean-field simulations of thermal ALD on one face of the film, every 25 °C from 50 to 650 °C, with rate constants from plane-wave DFT: rev-vdW-DF2's structures and vibrations, and each functional's single points. Doses are 10 Pa of the precursor for 2 s and 100 Pa of each co-reactant for 10 s. optB88-vdW is close kin to rev-vdW-DF2, and RPBE has no dispersion, which can give a molecule a false barrier to landing. The model has only the film's own surface and buries free carbon only where a quantity says so, so it can miss the decomposition that ends a real window. It assumes that by-products never return, so that an uphill cycle can run, that a dose of Si or B limits itself, and that just one layer of a compound film can react in a cycle, and mixes freely. It also assumes that H and a co-reactant's own species don't crowd the precursor's, though in DFT's layers they do. Many windows rest on that, so a note gives rev-vdW-DF2's value with shared crowding where it differs. Each cycle has its own list of steps, whose choice can change a carbon-bearing precursor's growth hundreds of times, and decide whether there is any. A full layer can jam, since a step's products need their whole size in it, which can give a false lack of growth. Growth can be very sensitive to those sizes: making one residue 7% smaller cut one cycle's a hundredfold, and giving fragments that differ only in H their own sizes, in place of one, moved some onsets by over 200 K, in several functionals alike. Growth counts as the film's where it's near its composition, the precursor doesn't go on depositing with its residues, and no one foreign solid stays favoured, with over one atom a nm² of its foreign elements on the face, through all the doses (in unlimited growth, the precursor's) of the last cycle, or of most of the last ones where they swing. One usually is after some dose, so a real film may be impure. Growth doesn't count as self-limited where a longer dose of the precursor, or of a co-reactant with Al or Zn, was found to raise the deposit steeply, to several layers. All four functionals put every checked deposition from a halide, a carbonyl or RuO4 too far uphill, by about half of its enthalpy's mean size, so a lack of growth, or etching, may be false even where they agree. This model missed our pass mark against published processes (70% of each outcome right, and temperatures within 50 K, better than guessing their median and 75% in order). So did an earlier version, whose cases guided its changes. It ran at its own doses, on flat faces, and is fitted to no case, but wasn't built blind to any. Growth counted, self-limited or not, at any temperature that the paper tried, unless one foreign solid stayed favoured. The figures are rev-vdW-DF2's. Its new cases are too few for a pass. Of 6 processes that grew the metal, it grew it in 3, but all of those are just old cases with one more dose. In 6 that grew an oxide or a nitride, it grew no metal, but nothing else either. For 7 precursors, its temperatures of decomposition were a mean 219 K from the published ones (42% of the absolute temperature; +162 K with its sign), or 120 K (23%; +40 K) if their carbon can become graphite, against 85 K for guessing their median. Many of the published ones are only upper bounds, and one is disputed. On the old cases, which are no test of the changes, it grew the metal in 19 of the 24 that did (RPBE in 4, and rev-vdW-DF2 in 2 if every adsorbate crowds every other), and wrongly in 3 of the 11 that didn't. It was off by 78 K (16%; +58 K) in 18 lowest reported temperatures of growth, against 47 K for guessing, and by 267 K (50%; +255 K) in 8 of decomposition, or 126 K (24%; +37 K) with graphite, against 86 K. Temperatures outside 50 to 650 °C count as those ends, and without graphite 9 of the 15 precursors didn't decompose below 650 °C. Most of the processes that grew the metal burn the ligands of Ru, Rh or Ir, and none confirms the model's growth from a chloride, or of a silicide or an aluminide. The model also missed our pass mark on published processes for Co, Cu, Ni, Pt, W and four nitrides, with no silicide or aluminide among them. They were listed beforehand, but the model was then changed after runs on closely related cycles, and a few weren't calculated. In rev-vdW-DF2 it grew the metal in 13 of 15 that did (7 if every adsorbate crowds every other, and 4 in RPBE), though two of those were only a Cu precursor's own decomposition. The count stayed at 13 until more of nitrogen's steps were added, which made it 14, but that came after these results had been seen, so the gain is no test. It grew the metal in just 2 of 12 more that had been set aside as poorer tests. It grew a conducting nitride in 2 of 10 that did, and only from 450 °C. Of 28 that gave an oxide, another nitride or nothing, it wrongly grew the conductor in 11 (4 with that crowding), and nothing in 14. With O₂ or O₃ as the only co-reactant, all 12 processes of Co, Cu, Ni and W really gave oxides, but it gave the metal in 7. It was off by a mean 122 K (23% of the absolute temperature; +89 K with its sign) in 11 lowest reported temperatures of growth, most of all on the nitrides, against 79 K for guessing their median. In 11 temperatures of decomposition, many only bounds and none on Cu or Ni, it was off by 264 K (51%; +264 K), or 135 K (26%; +84 K) with graphite, against 66 K. Those figures count as 650 °C the 2 that didn't grow below that, and the 7 that didn't decompose (1 with graphite)."], "members": [{"member": "Ir(100)", "note": "None up to 923 K in RPBE. Perhaps lower in rev-vdW-DF2, r²SCAN+rVV10 and optB88-vdW. The precursor's carbon has no sink in the model's main runs, so any that stays shuts the face, and limits the growth by assumption. A lack of deposition by the precursor alone, or a window's upper end, is therefore no sign that it's stable. In the other limit, if its carbon can also become graphite with no barrier, which may be too easy, the precursor alone first goes on depositing at 225 °C in rev-vdW-DF2. Only bare C atoms and chains become graphite, so any other fragments can jam the face, and delay that by over 100 K.", "rev-vdW-DF2": 323.0, "r²SCAN+rVV10": 323.0, "optB88-vdW": 323.0}, {"member": "Ir(111)", "note": "None up to 923 K in RPBE. Perhaps lower in rev-vdW-DF2, r²SCAN+rVV10 and optB88-vdW. The precursor's carbon has no sink in the model's main runs, so any that stays shuts the face, and limits the growth by assumption. A lack of deposition by the precursor alone, or a window's upper end, is therefore no sign that it's stable. In the other limit, if its carbon can also become graphite with no barrier, which may be too easy, the precursor alone first goes on depositing at 475 °C in rev-vdW-DF2. Only bare C atoms and chains become graphite, so any other fragments can jam the face, and delay that by over 100 K.", "rev-vdW-DF2": 323.0, "r²SCAN+rVV10": 323.0, "optB88-vdW": 323.0}, {"member": "Ir(211)", "note": "Perhaps lower in rev-vdW-DF2, r²SCAN+rVV10, optB88-vdW and RPBE. In the model all sites are alike, and each fragment and top has the best place that was found, so on this face every site can act as the step's edge, and the terraces have no paths of their own. As the precursor lands, a ligand already lets go of much of its hold on the metal, so its binding includes that, and its first barriers aren't those of the whole molecule. Whether a search finds such a form is partly chance, and can make similar precursors' binding differ by over 2 eV. The precursor's carbon has no sink in the model's main runs, so any that stays shuts the face, and limits the growth by assumption. A lack of deposition by the precursor alone, or a window's upper end, is therefore no sign that it's stable. In the other limit, if its carbon can also become graphite with no barrier, which may be too easy, the precursor alone first goes on depositing at 375 °C in rev-vdW-DF2. Only bare C atoms and chains become graphite, so any other fragments can jam the face, and delay that by over 100 K.", "rev-vdW-DF2": 323.0, "r²SCAN+rVV10": 323.0, "optB88-vdW": 323.0, "RPBE": 323.0}], "agreement": {"margin": 25.0, "all methods but RPBE": {"on_each_member's_sign": {"agree": 3, "disagree": 0}, "on_each_pair's_order": {"agree": 0, "disagree": 0, "too_close_to_tell": 3}}, "all methods": {"on_each_member's_sign": {"agree": 3, "disagree": 0}, "on_each_pair's_order": {"agree": 0, "disagree": 0, "too_close_to_tell": 3}}, "r²SCAN+rVV10 against rev-vdW-DF2": {"on_each_member's_sign": {"agree": 3, "disagree": 0}, "on_each_pair's_order": {"agree": 0, "disagree": 0, "too_close_to_tell": 3}, "mean_difference": 0.0, "mean_absolute_difference_as_percent_of_the_mean_size": 0.0, "mean_absolute_difference_in_changes_between_members_as_percent_of_their_mean_size": null}, "optB88-vdW against rev-vdW-DF2": {"on_each_member's_sign": {"agree": 3, "disagree": 0}, "on_each_pair's_order": {"agree": 0, "disagree": 0, "too_close_to_tell": 3}, "mean_difference": 0.0, "mean_absolute_difference_as_percent_of_the_mean_size": 0.0, "mean_absolute_difference_in_changes_between_members_as_percent_of_their_mean_size": null}}}, {"quantity": "the lowest temperature at which the precursor by itself goes on depositing if its carbon can also become graphite with no barrier, in K", "methods_and_checks": ["Our own mean-field simulations of thermal ALD on one face of the film, every 25 °C from 50 to 650 °C, with rate constants from plane-wave DFT: rev-vdW-DF2's structures and vibrations, and each functional's single points. Doses are 10 Pa of the precursor for 2 s and 100 Pa of each co-reactant for 10 s. optB88-vdW is close kin to rev-vdW-DF2, and RPBE has no dispersion, which can give a molecule a false barrier to landing. The model has only the film's own surface and buries free carbon only where a quantity says so, so it can miss the decomposition that ends a real window. It assumes that by-products never return, so that an uphill cycle can run, that a dose of Si or B limits itself, and that just one layer of a compound film can react in a cycle, and mixes freely. It also assumes that H and a co-reactant's own species don't crowd the precursor's, though in DFT's layers they do. Many windows rest on that, so a note gives rev-vdW-DF2's value with shared crowding where it differs. Each cycle has its own list of steps, whose choice can change a carbon-bearing precursor's growth hundreds of times, and decide whether there is any. A full layer can jam, since a step's products need their whole size in it, which can give a false lack of growth. Growth can be very sensitive to those sizes: making one residue 7% smaller cut one cycle's a hundredfold, and giving fragments that differ only in H their own sizes, in place of one, moved some onsets by over 200 K, in several functionals alike. Growth counts as the film's where it's near its composition, the precursor doesn't go on depositing with its residues, and no one foreign solid stays favoured, with over one atom a nm² of its foreign elements on the face, through all the doses (in unlimited growth, the precursor's) of the last cycle, or of most of the last ones where they swing. One usually is after some dose, so a real film may be impure. Growth doesn't count as self-limited where a longer dose of the precursor, or of a co-reactant with Al or Zn, was found to raise the deposit steeply, to several layers. All four functionals put every checked deposition from a halide, a carbonyl or RuO4 too far uphill, by about half of its enthalpy's mean size, so a lack of growth, or etching, may be false even where they agree. This model missed our pass mark against published processes (70% of each outcome right, and temperatures within 50 K, better than guessing their median and 75% in order). So did an earlier version, whose cases guided its changes. It ran at its own doses, on flat faces, and is fitted to no case, but wasn't built blind to any. Growth counted, self-limited or not, at any temperature that the paper tried, unless one foreign solid stayed favoured. The figures are rev-vdW-DF2's. Its new cases are too few for a pass. Of 6 processes that grew the metal, it grew it in 3, but all of those are just old cases with one more dose. In 6 that grew an oxide or a nitride, it grew no metal, but nothing else either. For 7 precursors, its temperatures of decomposition were a mean 219 K from the published ones (42% of the absolute temperature; +162 K with its sign), or 120 K (23%; +40 K) if their carbon can become graphite, against 85 K for guessing their median. Many of the published ones are only upper bounds, and one is disputed. On the old cases, which are no test of the changes, it grew the metal in 19 of the 24 that did (RPBE in 4, and rev-vdW-DF2 in 2 if every adsorbate crowds every other), and wrongly in 3 of the 11 that didn't. It was off by 78 K (16%; +58 K) in 18 lowest reported temperatures of growth, against 47 K for guessing, and by 267 K (50%; +255 K) in 8 of decomposition, or 126 K (24%; +37 K) with graphite, against 86 K. Temperatures outside 50 to 650 °C count as those ends, and without graphite 9 of the 15 precursors didn't decompose below 650 °C. Most of the processes that grew the metal burn the ligands of Ru, Rh or Ir, and none confirms the model's growth from a chloride, or of a silicide or an aluminide. The model also missed our pass mark on published processes for Co, Cu, Ni, Pt, W and four nitrides, with no silicide or aluminide among them. They were listed beforehand, but the model was then changed after runs on closely related cycles, and a few weren't calculated. In rev-vdW-DF2 it grew the metal in 13 of 15 that did (7 if every adsorbate crowds every other, and 4 in RPBE), though two of those were only a Cu precursor's own decomposition. The count stayed at 13 until more of nitrogen's steps were added, which made it 14, but that came after these results had been seen, so the gain is no test. It grew the metal in just 2 of 12 more that had been set aside as poorer tests. It grew a conducting nitride in 2 of 10 that did, and only from 450 °C. Of 28 that gave an oxide, another nitride or nothing, it wrongly grew the conductor in 11 (4 with that crowding), and nothing in 14. With O₂ or O₃ as the only co-reactant, all 12 processes of Co, Cu, Ni and W really gave oxides, but it gave the metal in 7. It was off by a mean 122 K (23% of the absolute temperature; +89 K with its sign) in 11 lowest reported temperatures of growth, most of all on the nitrides, against 79 K for guessing their median. In 11 temperatures of decomposition, many only bounds and none on Cu or Ni, it was off by 264 K (51%; +264 K), or 135 K (26%; +84 K) with graphite, against 66 K. Those figures count as 650 °C the 2 that didn't grow below that, and the 7 that didn't decompose (1 with graphite)."], "members": [{"member": "Ir(100)", "note": "No temperature can be given in RPBE. With shared crowding, 523 K. The precursor's carbon has no sink in the model's main runs, so any that stays shuts the face, and limits the growth by assumption. A lack of deposition by the precursor alone, or a window's upper end, is therefore no sign that it's stable. In the other limit, if its carbon can also become graphite with no barrier, which may be too easy, the precursor alone first goes on depositing at 225 °C in rev-vdW-DF2. Only bare C atoms and chains become graphite, so any other fragments can jam the face, and delay that by over 100 K.", "rev-vdW-DF2": 498.0, "optB88-vdW": 523.0}, {"member": "Ir(111)", "note": "No temperature can be given in RPBE. With shared crowding, 723 K. The precursor's carbon has no sink in the model's main runs, so any that stays shuts the face, and limits the growth by assumption. A lack of deposition by the precursor alone, or a window's upper end, is therefore no sign that it's stable. In the other limit, if its carbon can also become graphite with no barrier, which may be too easy, the precursor alone first goes on depositing at 475 °C in rev-vdW-DF2. Only bare C atoms and chains become graphite, so any other fragments can jam the face, and delay that by over 100 K.", "rev-vdW-DF2": 748.0, "r²SCAN+rVV10": 773.0, "optB88-vdW": 748.0}, {"member": "Ir(211)", "note": "In the model all sites are alike, and each fragment and top has the best place that was found, so on this face every site can act as the step's edge, and the terraces have no paths of their own. As the precursor lands, a ligand already lets go of much of its hold on the metal, so its binding includes that, and its first barriers aren't those of the whole molecule. Whether a search finds such a form is partly chance, and can make similar precursors' binding differ by over 2 eV. The precursor's carbon has no sink in the model's main runs, so any that stays shuts the face, and limits the growth by assumption. A lack of deposition by the precursor alone, or a window's upper end, is therefore no sign that it's stable. In the other limit, if its carbon can also become graphite with no barrier, which may be too easy, the precursor alone first goes on depositing at 375 °C in rev-vdW-DF2. Only bare C atoms and chains become graphite, so any other fragments can jam the face, and delay that by over 100 K.", "rev-vdW-DF2": 648.0, "r²SCAN+rVV10": 673.0, "optB88-vdW": 623.0, "RPBE": 548.0}]}, {"quantity": "the width of the film's window of self-limited growth up to 400 °C, in K (25 for each temperature in it)", "methods_and_checks": ["Our own mean-field simulations of thermal ALD on one face of the film, every 25 °C from 50 to 650 °C, with rate constants from plane-wave DFT: rev-vdW-DF2's structures and vibrations, and each functional's single points. Doses are 10 Pa of the precursor for 2 s and 100 Pa of each co-reactant for 10 s. optB88-vdW is close kin to rev-vdW-DF2, and RPBE has no dispersion, which can give a molecule a false barrier to landing. The model has only the film's own surface and buries free carbon only where a quantity says so, so it can miss the decomposition that ends a real window. It assumes that by-products never return, so that an uphill cycle can run, that a dose of Si or B limits itself, and that just one layer of a compound film can react in a cycle, and mixes freely. It also assumes that H and a co-reactant's own species don't crowd the precursor's, though in DFT's layers they do. Many windows rest on that, so a note gives rev-vdW-DF2's value with shared crowding where it differs. Each cycle has its own list of steps, whose choice can change a carbon-bearing precursor's growth hundreds of times, and decide whether there is any. A full layer can jam, since a step's products need their whole size in it, which can give a false lack of growth. Growth can be very sensitive to those sizes: making one residue 7% smaller cut one cycle's a hundredfold, and giving fragments that differ only in H their own sizes, in place of one, moved some onsets by over 200 K, in several functionals alike. Growth counts as the film's where it's near its composition, the precursor doesn't go on depositing with its residues, and no one foreign solid stays favoured, with over one atom a nm² of its foreign elements on the face, through all the doses (in unlimited growth, the precursor's) of the last cycle, or of most of the last ones where they swing. One usually is after some dose, so a real film may be impure. Growth doesn't count as self-limited where a longer dose of the precursor, or of a co-reactant with Al or Zn, was found to raise the deposit steeply, to several layers. All four functionals put every checked deposition from a halide, a carbonyl or RuO4 too far uphill, by about half of its enthalpy's mean size, so a lack of growth, or etching, may be false even where they agree. This model missed our pass mark against published processes (70% of each outcome right, and temperatures within 50 K, better than guessing their median and 75% in order). So did an earlier version, whose cases guided its changes. It ran at its own doses, on flat faces, and is fitted to no case, but wasn't built blind to any. Growth counted, self-limited or not, at any temperature that the paper tried, unless one foreign solid stayed favoured. The figures are rev-vdW-DF2's. Its new cases are too few for a pass. Of 6 processes that grew the metal, it grew it in 3, but all of those are just old cases with one more dose. In 6 that grew an oxide or a nitride, it grew no metal, but nothing else either. For 7 precursors, its temperatures of decomposition were a mean 219 K from the published ones (42% of the absolute temperature; +162 K with its sign), or 120 K (23%; +40 K) if their carbon can become graphite, against 85 K for guessing their median. Many of the published ones are only upper bounds, and one is disputed. On the old cases, which are no test of the changes, it grew the metal in 19 of the 24 that did (RPBE in 4, and rev-vdW-DF2 in 2 if every adsorbate crowds every other), and wrongly in 3 of the 11 that didn't. It was off by 78 K (16%; +58 K) in 18 lowest reported temperatures of growth, against 47 K for guessing, and by 267 K (50%; +255 K) in 8 of decomposition, or 126 K (24%; +37 K) with graphite, against 86 K. Temperatures outside 50 to 650 °C count as those ends, and without graphite 9 of the 15 precursors didn't decompose below 650 °C. Most of the processes that grew the metal burn the ligands of Ru, Rh or Ir, and none confirms the model's growth from a chloride, or of a silicide or an aluminide. The model also missed our pass mark on published processes for Co, Cu, Ni, Pt, W and four nitrides, with no silicide or aluminide among them. They were listed beforehand, but the model was then changed after runs on closely related cycles, and a few weren't calculated. In rev-vdW-DF2 it grew the metal in 13 of 15 that did (7 if every adsorbate crowds every other, and 4 in RPBE), though two of those were only a Cu precursor's own decomposition. The count stayed at 13 until more of nitrogen's steps were added, which made it 14, but that came after these results had been seen, so the gain is no test. It grew the metal in just 2 of 12 more that had been set aside as poorer tests. It grew a conducting nitride in 2 of 10 that did, and only from 450 °C. Of 28 that gave an oxide, another nitride or nothing, it wrongly grew the conductor in 11 (4 with that crowding), and nothing in 14. With O₂ or O₃ as the only co-reactant, all 12 processes of Co, Cu, Ni and W really gave oxides, but it gave the metal in 7. It was off by a mean 122 K (23% of the absolute temperature; +89 K with its sign) in 11 lowest reported temperatures of growth, most of all on the nitrides, against 79 K for guessing their median. In 11 temperatures of decomposition, many only bounds and none on Cu or Ni, it was off by 264 K (51%; +264 K), or 135 K (26%; +84 K) with graphite, against 66 K. Those figures count as 650 °C the 2 that didn't grow below that, and the 7 that didn't decompose (1 with graphite)."], "members": [{"member": "Ir(100)", "note": "The precursor's carbon has no sink in the model's main runs, so any that stays shuts the face, and limits the growth by assumption. A lack of deposition by the precursor alone, or a window's upper end, is therefore no sign that it's stable. In the other limit, if its carbon can also become graphite with no barrier, which may be too easy, the precursor alone first goes on depositing at 225 °C in rev-vdW-DF2. Only bare C atoms and chains become graphite, so any other fragments can jam the face, and delay that by over 100 K.", "rev-vdW-DF2": 0.0, "r²SCAN+rVV10": 0.0, "optB88-vdW": 0.0, "RPBE": 0.0}, {"member": "Ir(111)", "note": "The precursor's carbon has no sink in the model's main runs, so any that stays shuts the face, and limits the growth by assumption. A lack of deposition by the precursor alone, or a window's upper end, is therefore no sign that it's stable. In the other limit, if its carbon can also become graphite with no barrier, which may be too easy, the precursor alone first goes on depositing at 475 °C in rev-vdW-DF2. Only bare C atoms and chains become graphite, so any other fragments can jam the face, and delay that by over 100 K.", "rev-vdW-DF2": 0.0, "r²SCAN+rVV10": 0.0, "optB88-vdW": 0.0, "RPBE": 0.0}, {"member": "Ir(211)", "note": "In the model all sites are alike, and each fragment and top has the best place that was found, so on this face every site can act as the step's edge, and the terraces have no paths of their own. As the precursor lands, a ligand already lets go of much of its hold on the metal, so its binding includes that, and its first barriers aren't those of the whole molecule. Whether a search finds such a form is partly chance, and can make similar precursors' binding differ by over 2 eV. The precursor's carbon has no sink in the model's main runs, so any that stays shuts the face, and limits the growth by assumption. A lack of deposition by the precursor alone, or a window's upper end, is therefore no sign that it's stable. In the other limit, if its carbon can also become graphite with no barrier, which may be too easy, the precursor alone first goes on depositing at 375 °C in rev-vdW-DF2. Only bare C atoms and chains become graphite, so any other fragments can jam the face, and delay that by over 100 K.", "rev-vdW-DF2": 0.0, "r²SCAN+rVV10": 0.0, "optB88-vdW": 0.0, "RPBE": 0.0}], "agreement": {"margin": 25.0, "all methods but RPBE": {"on_each_member's_sign": {"agree": 0, "disagree": 0, "too_close_to_tell": 3}, "on_each_pair's_order": {"agree": 0, "disagree": 0, "too_close_to_tell": 3}}, "all methods": {"on_each_member's_sign": {"agree": 0, "disagree": 0, "too_close_to_tell": 3}, "on_each_pair's_order": {"agree": 0, "disagree": 0, "too_close_to_tell": 3}}, "r²SCAN+rVV10 against rev-vdW-DF2": {"on_each_member's_sign": {"agree": 0, "disagree": 0, "too_close_to_tell": 3}, "on_each_pair's_order": {"agree": 0, "disagree": 0, "too_close_to_tell": 3}, "mean_difference": 0.0, "mean_absolute_difference_as_percent_of_the_mean_size": null, "mean_absolute_difference_in_changes_between_members_as_percent_of_their_mean_size": null}, "optB88-vdW against rev-vdW-DF2": {"on_each_member's_sign": {"agree": 0, "disagree": 0, "too_close_to_tell": 3}, "on_each_pair's_order": {"agree": 0, "disagree": 0, "too_close_to_tell": 3}, "mean_difference": 0.0, "mean_absolute_difference_as_percent_of_the_mean_size": null, "mean_absolute_difference_in_changes_between_members_as_percent_of_their_mean_size": null}, "RPBE against rev-vdW-DF2": {"on_each_member's_sign": {"agree": 0, "disagree": 0, "too_close_to_tell": 3}, "on_each_pair's_order": {"agree": 0, "disagree": 0, "too_close_to_tell": 3}, "mean_difference": 0.0, "mean_absolute_difference_as_percent_of_the_mean_size": null, "mean_absolute_difference_in_changes_between_members_as_percent_of_their_mean_size": null}}}]}